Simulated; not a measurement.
{"formula": "Na5Os3O12", "space_group": "P31m", "property": "band gap", "method": {"name": "HSE06, without phonons or spin–orbit coupling", "program": "dft", "known_error": "In our tests HSE06 and r²SCAN disagreed on which magnets are half-metals, as on Co₂MnSi and Co₂FeSi, and we have no test of one spin's gap against measurement."}, "notes": ["HSE06 exaggerates a metal's splitting of the spins, and can make a half-metal of one that really has no such gap, or no moments.", "The calculation keeps the crystal's symmetry, so it could miss a gap that needs orbitals or charges to order, or atoms to pair.", "Spin–orbit coupling, which is left out, can open a gap in a partly filled 4d or 5d shell.", "An atomic sphere holds only a third to three quarters of a 4d or 5d ion's spin.", "The remaining notes are on the crystal's structure and ground state.", "Without a U, r²SCAN can turn an insulating oxide or halide with moments into a metal.", "r²SCAN can give a metal moments that are too large, or that the real one lacks, and can choose the wrong order."], "caution": "The crystal's structure or ground state is in some doubt; see the notes after the results.", "structure": {"cell": {"a": 9.439, "c": 3.187}, "sites": [["Na", "2b", "1/3", "2/3", 0], ["Na", "3c", 0.285, 0, 0.0043], ["Os", "3c", 0.6631, 0, 0.5763], ["O", "3c", 0.5331, 0, 0.0268], ["O", "3c", 0.7934, 0, 0.0275], ["O", "6d", 0.2142, 0.7749, 0.485]], "relaxed_in": "r²SCAN", "starting_structure": "a guess, made by putting other elements into another crystal's structure, and relaxing or resizing it with learned potentials"}, "values": {"band_gap_eV": 0.0, "gap_of_one_spin_eV": 1.99, "sizes_of_the_largest_moments_within_atomic_spheres_μB": {"Os": 0.11}}, "ground_state": {"method": "r²SCAN", "program": "dft", "energy_above_hull_meV_per_atom": 16, "band_gap_eV": 0.0, "band_gap_with_spin_orbit_eV": 0.0, "magnetic_order": "ferromagnetic", "kind_of_order_is_decided_in_this_method": false}, "notes_on_the_results": {"notes": ["It is a half-metal in HSE06: the majority spin has a gap of 1.99 eV, with the Fermi level about 0.7 eV above the gap's lower edge.", "In r²SCAN it is a half-metal too.", "The remaining notes are on the crystal's structure and ground state.", "The magnetic order is undecided, since a rougher run with opposed spins, which are slight within the atomic spheres, ended near or below parallel spins and wasn't followed up."]}, "run_times": {"this_property": ["HSE06 single point with band energies (20 atoms, 81 k-points, bands at 9 k-points, spin-polarised): 93 s on 16 vCPUs (AMD EPYC).", "PBEsol+U single point (20 atoms, 20 k-points, spin-polarised): 16 s on 4 vCPUs (Intel Xeon).", "HSE06 single point (20 atoms, 81 k-points, spin-polarised): 64 s on 16 vCPUs (Intel Xeon).", "Together these used 43 vCPU-minutes."]}}